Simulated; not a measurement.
{"material": "R-3 CaPtF₆(01-12) on P-4m2 Ga₂AsP(100) [zincblende (110)]", "family": "junctions of semiconductors and insulators", "design": {"substrate": "Ga2AsP", "film": "CaPtF6", "fit": 1}, "method": "One abrupt interface between two stoichiometric slabs in vacuum, at 0 K, with the film strained to the substrate. Indices are on the axes of each space group's standard setting. Each crystal was relaxed beforehand in r²SCAN+rVV10 in VASP. The learned potential PET-MAD ranked its faces and endings, and with D3 chose the arrangement, and but for magnetic metals and some other magnets set the film's thinning and inner displacements and each slab's far face, which DFT holds as they are. r²SCAN+rVV10 in our DFT code (PAW, 480 eV, dipole correction) relaxed up to 6 Å on each side of the interface, and the same atoms of each slab alone, for up to three pairs of endings. The values are those of the pair with the highest work of separation less the cost of its two cuts, which is the potential's less what the bare slabs gain in DFT. Band edges are those of the unstrained bulk crystals in HSE06, plus any spin–orbit shift from r²SCAN in VASP, lined up by the atoms' potentials in each slab's middle, and followed to the interface along any field there.", "check_against_measurements": {"summary": "The valence offsets were compared with published measurements on 103 pairs, whatever face was measured, and the conduction offsets on 40, many of them derived from measured gaps. They were 0.91 and 0.93 eV off (root mean square). Half of the valence offsets were within 0.38 eV, but 19 missed by over 1 eV, and the worst by 3.9 eV. Sorted afterwards, those with a face that is said to be made neutral by a partly filled plane, or with a warning of a field, did no better than predicting no change, and those with a gap of over 6 eV were about 1.2 eV off. The work and the dipole are unchecked. About a fifth of the library was added after this comparison: most of its magnets, ordered alloys and semimetals, every crystal of over 24 atoms, and those with Pr, Nd or a noble gas.", "properties": {"valence offset": {"bar": "missed, with a mean error in a change of 0.92 eV, against a bar of 0.35 and 1.76 for predicting no change", "least_change_taken_as_resolved": "0.95 eV"}, "conduction offset": {"bar": "missed, with a mean error in a change of 0.70 eV, against a bar of 0.35 and 1.42 for predicting no change", "least_change_taken_as_resolved": "0.95 eV"}}}, "known_limit": "Our DFT code often warns that a k-mesh, which is shifted off Γ, lacks the crystal's symmetry. For 107 bulk crystals with that warning, the HSE06 gaps were within 0.1 eV of VASP's. Its effect on the slabs is untested.", "warnings": ["Under this face, Ga₂AsP's ordered cell has planes with unlike shares of As and P, where a random alloy's are alike. So its bare levels and the values belong to this ordering and ending, and needn't be the alloy's.", "Ga₂AsP is a small ordered cell, which stands for a crystal whose mixed atoms are usually disordered. Its gap and band edges may differ from a random one's by a few tenths of an eV.", "Nothing tests how far the two crystals would react in time, or whether this interface could be grown. Other faces, endings or oxygen contents can give very different values."], "caution": "Some of these results are doubtful; see the notes after them.", "substrate": {"formula": "Ga2AsP", "space_group": "P-4m2", "lattice_lengths_A": [3.912, 3.912, 5.561], "face": "(100)", "cells_in_the_ending": 1, "outer_planes_before_relaxing": "GaP, GaAs at 2.0 Å", "on_the_relaxed_bare_face": "each element's outermost atom lies at a depth of 0.0 Å for P, 0.5 Å for Ga and 2.1 Å for As", "hse06_gap_eV": 1.76, "r2scan_rvv10_gap_without_spin_orbit_coupling_eV": 1.45, "spin_orbit_coupling_included": true, "bare_ionisation_energy_eV": 5.4, "bare_electron_affinity_eV": 3.64}, "film": {"formula": "CaPtF6", "space_group": "R-3", "lattice_lengths_A": [5.068, 5.068, 14.946], "face": "(01-12)", "cells_in_the_ending": 1, "outer_planes_before_relaxing": "F, F₂ at 1.1 Å, CaPt at 1.7 Å, F₂ at 2.4 Å", "on_the_relaxed_bare_face": "each element's outermost atom lies at a depth of 0.0 Å for F, 1.6 Å for Pt and 1.6 Å for Ca", "note": "The lattice lengths are the unstrained crystal's, and the bare levels the strained film's.", "hse06_gap_eV": 4.65, "r2scan_rvv10_gap_without_spin_orbit_coupling_eV": 3.16, "spin_orbit_coupling_included": true, "bare_ionisation_energy_eV": 9.06, "bare_electron_affinity_eV": 4.42}, "fit": "3 cells of CaPtF₆(01-12) on 4 of Ga₂AsP(100), with [01-1-1] along [001], in 87.0 Å² and 216 atoms; the film is strained by +2.9% and −3.7% in the plane and +1.2% along its normal", "values": {"valence_offset_eV": -3.97, "conduction_offset_eV": -1.08, "work_of_separation_J_per_m2": 0.48, "shortest_distance_across_A": 2.11, "interface_dipole_eV": -0.31, "alignment": "staggered (type II), with the lower conduction edge in CaPtF₆ and the higher valence edge in Ga₂AsP"}, "standard_errors": {}, "definitions": {"valence_offset_eV": "The film's valence edge less the substrate's.", "conduction_offset_eV": "The film's conduction edge less the substrate's.", "work_of_separation_J_per_m2": "The energy to part the interface into two relaxed slabs, with the film still strained.", "shortest_distance_across_A": "The shortest distance between an atom of the substrate and one of the film.", "interface_dipole_eV": "How far joining raises the film's levels against the substrate's, from where a common vacuum level puts them."}, "search": ["the learned potential PET-MAD, with D3's dispersion, relaxed 32 placings of 2 pairs of endings, and has a work of separation of 0.73 J/m² for this one", "Ga₂AsP ends, before relaxing and in one cell of its face, in GaP, GaAs at 2.0 Å", "CaPtF₆ ends, before relaxing and in one cell of its face, in F, F₂ at 1.1 Å, CaPt at 1.7 Å, F₂ at 2.4 Å", "Ga₂AsP's indices are on its ordered cell's axes, and its (100) is the (110) face of its parent zincblende"], "other_endings": ["in the same DFT with Ga₂AsP ending in GaAs, GaP at 2.0 Å, which ranks 0.07 J/m² behind: valence offset −4.04 eV, conduction offset −1.16 eV, dipole −0.36 eV and work of separation 0.41 J/m², with a bare ionisation energy of 5.38 eV for Ga₂AsP and F–Ga nearest across (its joined cell's furthest atom, of F, moved 1.19 Å; less sure, for a field in a slab, charge in r²SCAN's own bands and a rearranged bare slab)"], "bonding": "shortest distance across 2.11 Å (F–Ga, the film's atom first); contacts within 1.17 times their covalent radii and 0.7 Å of both atoms' shortest: Ca–P 2.3 per nm² at 3.08 Å", "structure": {"cell_A": [[0.0, 5.561, 0.0], [-15.649, 0.0, 0.0], [0.0, 0.0, 56.0]], "symbols": "Ga As Ga P Ga As Ga P Ga As Ga P Ga As Ga P Ga As Ga P Ga As Ga P Ga As Ga P Ga As Ga P Ga As Ga P Ga As Ga P Ga As Ga P Ga As Ga P Ga As Ga P Ga As Ga P Ga As Ga P Ga As Ga P Ga As Ga P Ga As Ga P Ga As Ga P Ga As Ga P Ga As Ga P Ga As Ga P Ga As Ga P Ga As Ga P F F F Ca Pt F F F F F F Ca Pt F F F F F F Ca Pt F F F F F F Ca Pt F F F F F F Ca Pt F F F F F F Ca Pt F F F F F F Ca Pt F F F F F F Ca Pt F F F F F F Ca Pt F F F F F F Ca Pt F F F F F F Ca Pt F F F F F F Ca Pt F F F F F F Ca Pt F F F F F F Ca Pt F F F F F F Ca Pt F F F", "substrate_atoms": 96, "positions_from_the_learned_potential_A": [[-9.78, 4.55, 7.72], [-11.74, 0.17, 6.98], [-11.73, 1.43, 9.1], [-9.78, 2.78, 9.25], [-9.78, 4.15, 11.2], [-11.73, 0.04, 11.14], [-11.74, 1.44, 13.13], [-9.78, 2.78, 13.13], [-9.78, 4.12, 15.09], [-11.74, 0.0, 15.09], [-11.74, 1.44, 17.04], [-9.78, 2.78, 17.04], [-9.78, 4.12, 19.0], [-11.74, 0.0, 19.0], [-11.74, 1.44, 20.95], [-9.78, 2.78, 20.95], [-9.78, 4.12, 22.91], [-11.74, 0.0, 22.91], [-11.76, 1.44, 24.88], [-9.8, 2.8, 24.85], [-9.8, 4.15, 26.84], [-11.75, 0.01, 26.82], [-11.65, 1.68, 28.6], [-9.73, 2.99, 28.85], [-5.87, 4.55, 7.72], [-7.82, 0.17, 6.98], [-7.82, 1.43, 9.1], [-5.86, 2.78, 9.25], [-5.86, 4.15, 11.2], [-7.82, 0.04, 11.14], [-7.82, 1.44, 13.13], [-5.87, 2.78, 13.13], [-5.87, 4.12, 15.09], [-7.82, 0.0, 15.09], [-7.82, 1.44, 17.04], [-5.87, 2.78, 17.04], [-5.87, 4.12, 19.0], [-7.82, 0.0, 19.0], [-7.82, 1.44, 20.95], [-5.87, 2.78, 20.95], [-5.87, 4.12, 22.91], [-7.82, 0.0, 22.91], [-7.84, 1.47, 24.85], [-5.86, 2.78, 24.81], [-5.86, 4.12, 26.78], [-7.82, 5.56, 26.77], [-7.81, 1.83, 28.34], [-5.9, 3.01, 28.8], [-1.96, 4.55, 7.72], [-3.91, 0.17, 6.98], [-3.91, 1.43, 9.1], [-1.95, 2.78, 9.25], [-1.95, 4.15, 11.2], [-3.91, 0.04, 11.14], [-3.91, 1.44, 13.13], [-1.96, 2.78, 13.13], [-1.96, 4.12, 15.09], [-3.91, 0.0, 15.09], [-3.91, 1.44, 17.04], [-1.96, 2.78, 17.04], [-1.96, 4.12, 19.0], [-3.91, 0.0, 19.0], [-3.91, 1.44, 20.95], [-1.96, 2.78, 20.95], [-1.96, 4.12, 22.91], [-3.91, 0.0, 22.91], [-3.89, 1.44, 24.89], [-1.95, 2.8, 24.88], [-1.98, 4.06, 26.96], [-3.91, 5.54, 26.82], [-4.06, 1.61, 28.62], [-2.03, 2.79, 28.93], [-13.69, 4.55, 7.72], [-15.65, 0.17, 6.98], [-15.64, 1.43, 9.1], [-13.69, 2.78, 9.25], [-13.69, 4.15, 11.2], [-15.65, 0.04, 11.14], [0.0, 1.44, 13.13], [-13.69, 2.78, 13.13], [-13.69, 4.12, 15.09], [0.0, 0.0, 15.09], [0.0, 1.44, 17.04], [-13.69, 2.78, 17.04], [-13.69, 4.12, 19.0], [0.0, 0.0, 19.0], [0.0, 1.44, 20.95], [-13.69, 2.78, 20.95], [-13.69, 4.12, 22.91], [0.0, 0.0, 22.91], [-0.0, 1.41, 24.92], [-13.71, 2.8, 24.88], [-13.69, 4.09, 26.95], [-0.02, 5.52, 26.87], [-15.63, 1.61, 28.67], [-13.67, 2.87, 28.94], [-0.79, 3.58, 49.02], [-13.97, 4.11, 48.01], [-14.8, 1.51, 48.03], [-12.98, 0.37, 47.27], [-15.55, 3.19, 47.38], [-0.62, 4.86, 46.72], [-1.48, 2.25, 46.77], [-14.67, 2.77, 45.65], [-13.68, 0.02, 45.21], [-0.79, 0.62, 44.18], [-1.64, 3.58, 44.14], [-15.41, 2.48, 43.51], [-12.8, 5.26, 43.51], [-13.52, 1.4, 42.89], [-14.36, 4.34, 42.83], [-1.56, 4.94, 41.77], [-0.56, 2.16, 41.42], [-13.85, 2.76, 40.36], [-14.69, 0.15, 40.3], [-12.8, 4.62, 39.68], [-15.41, 1.84, 39.68], [-0.48, 3.54, 39.06], [-1.32, 0.92, 39.0], [-14.6, 1.52, 37.94], [-13.61, 4.3, 37.59], [-0.81, 4.9, 36.53], [-1.65, 2.29, 36.48], [-15.42, 1.21, 35.9], [-12.78, 3.98, 35.86], [-13.55, 0.09, 35.19], [-14.3, 3.04, 35.01], [-1.56, 3.62, 34.13], [-0.88, 0.81, 33.85], [-14.25, 1.31, 32.73], [-15.31, 4.34, 32.51], [-13.37, 3.32, 32.63], [-0.25, 0.55, 32.05], [-0.81, 2.33, 31.54], [-1.93, 5.38, 31.38], [-15.31, 0.33, 30.16], [-6.0, 3.58, 49.02], [-3.53, 4.11, 48.01], [-4.37, 1.51, 48.03], [-2.55, 0.37, 47.27], [-5.12, 3.19, 47.38], [-5.84, 4.86, 46.72], [-6.7, 2.25, 46.77], [-4.24, 2.77, 45.65], [-3.25, 0.02, 45.21], [-6.01, 0.62, 44.18], [-6.85, 3.58, 44.14], [-4.98, 2.48, 43.51], [-2.37, 5.26, 43.51], [-3.09, 1.4, 42.89], [-3.92, 4.34, 42.83], [-6.78, 4.94, 41.77], [-5.78, 2.16, 41.42], [-3.42, 2.76, 40.36], [-4.26, 0.15, 40.3], [-2.37, 4.62, 39.68], [-4.98, 1.84, 39.68], [-5.7, 3.54, 39.06], [-6.53, 0.92, 39.0], [-4.17, 1.52, 37.94], [-3.17, 4.3, 37.59], [-6.02, 4.9, 36.53], [-6.87, 2.29, 36.48], [-4.98, 1.21, 35.88], [-2.38, 3.98, 35.86], [-3.16, 0.08, 35.2], [-3.94, 3.06, 35.13], [-6.68, 3.63, 34.15], [-6.09, 0.76, 33.77], [-3.82, 1.55, 32.53], [-4.57, 4.45, 32.42], [-2.64, 3.42, 32.23], [-5.41, 0.57, 31.98], [-6.32, 2.24, 31.57], [-7.01, 5.14, 31.45], [-4.58, 0.41, 30.15], [-11.22, 3.58, 49.02], [-8.75, 4.11, 48.01], [-9.58, 1.51, 48.03], [-7.76, 0.37, 47.27], [-10.33, 3.19, 47.38], [-11.06, 4.86, 46.72], [-11.92, 2.25, 46.77], [-9.46, 2.77, 45.65], [-8.46, 0.02, 45.21], [-11.23, 0.62, 44.18], [-12.07, 3.58, 44.14], [-10.19, 2.48, 43.51], [-7.58, 5.26, 43.51], [-8.3, 1.4, 42.89], [-9.14, 4.34, 42.83], [-12.0, 4.94, 41.77], [-11.0, 2.16, 41.42], [-8.63, 2.76, 40.36], [-9.47, 0.15, 40.3], [-7.59, 4.62, 39.68], [-10.19, 1.84, 39.68], [-10.91, 3.54, 39.06], [-11.75, 0.92, 39.0], [-9.39, 1.52, 37.94], [-8.39, 4.3, 37.59], [-11.24, 4.9, 36.53], [-12.08, 2.29, 36.48], [-10.18, 1.22, 35.9], [-7.57, 3.98, 35.85], [-8.36, 0.07, 35.17], [-9.07, 3.03, 34.97], [-11.85, 3.65, 34.18], [-10.99, 0.84, 33.77], [-9.17, 1.49, 31.93], [-9.99, 4.42, 32.18], [-8.06, 3.38, 32.45], [-10.89, 0.56, 31.86], [-11.77, 2.24, 31.49], [-12.58, 5.18, 31.71], [-10.92, 0.31, 29.9]], "relaxed_positions_A": [[-9.78, 4.55, 7.72], [-11.74, 0.17, 6.98], [-11.73, 1.43, 9.1], [-9.78, 2.78, 9.25], [-9.78, 4.15, 11.2], [-11.73, 0.04, 11.14], [-11.74, 1.44, 13.13], [-9.78, 2.78, 13.13], [-9.78, 4.12, 15.09], [-11.74, 0.0, 15.09], [-11.74, 1.44, 17.04], [-9.78, 2.78, 17.04], [-9.78, 4.12, 19.0], [-11.74, 0.0, 19.0], [-11.74, 1.44, 20.95], [-9.78, 2.78, 20.95], [-9.78, 4.12, 22.91], [-11.74, 0.0, 22.91], [-11.73, 1.44, 24.87], [-9.77, 2.8, 24.87], [-9.72, 4.15, 26.84], [-11.69, 0.0, 26.84], [-11.55, 1.69, 28.57], [-9.62, 2.99, 28.89], [-5.87, 4.55, 7.72], [-7.82, 0.17, 6.98], [-7.82, 1.43, 9.1], [-5.86, 2.78, 9.25], [-5.86, 4.15, 11.2], [-7.82, 0.04, 11.14], [-7.82, 1.44, 13.13], [-5.87, 2.78, 13.13], [-5.87, 4.12, 15.09], [-7.82, 0.0, 15.09], [-7.82, 1.44, 17.04], [-5.87, 2.78, 17.04], [-5.87, 4.12, 19.0], [-7.82, 0.0, 19.0], [-7.82, 1.44, 20.95], [-5.87, 2.78, 20.95], [-5.87, 4.12, 22.91], [-7.82, 0.0, 22.91], [-7.81, 1.47, 24.83], [-5.84, 2.77, 24.83], [-5.82, 4.11, 26.77], [-7.76, 5.56, 26.76], [-7.73, 1.8, 28.31], [-5.83, 2.99, 28.81], [-1.96, 4.55, 7.72], [-3.91, 0.17, 6.98], [-3.91, 1.43, 9.1], [-1.95, 2.78, 9.25], [-1.95, 4.15, 11.2], [-3.91, 0.04, 11.14], [-3.91, 1.44, 13.13], [-1.96, 2.78, 13.13], [-1.96, 4.12, 15.09], [-3.91, 0.0, 15.09], [-3.91, 1.44, 17.04], [-1.96, 2.78, 17.04], [-1.96, 4.12, 19.0], [-3.91, 0.0, 19.0], [-3.91, 1.44, 20.95], [-1.96, 2.78, 20.95], [-1.96, 4.12, 22.91], [-3.91, 0.0, 22.91], [-3.87, 1.44, 24.86], [-1.92, 2.78, 24.89], [-1.93, 4.06, 26.91], [-3.87, 5.52, 26.81], [-3.97, 1.63, 28.53], [-1.97, 2.8, 28.92], [-13.69, 4.55, 7.72], [-15.65, 0.17, 6.98], [-15.64, 1.43, 9.1], [-13.69, 2.78, 9.25], [-13.69, 4.15, 11.2], [-15.65, 0.04, 11.14], [0.0, 1.44, 13.13], [-13.69, 2.78, 13.13], [-13.69, 4.12, 15.09], [0.0, 0.0, 15.09], [0.0, 1.44, 17.04], [-13.69, 2.78, 17.04], [-13.69, 4.12, 19.0], [0.0, 0.0, 19.0], [0.0, 1.44, 20.95], [-13.69, 2.78, 20.95], [-13.69, 4.12, 22.91], [0.0, 0.0, 22.91], [0.03, 1.42, 24.9], [-13.67, 2.8, 24.9], [-13.64, 4.1, 26.93], [0.03, 5.51, 26.88], [-15.57, 1.61, 28.63], [-13.59, 2.85, 28.95], [-1.02, 3.54, 48.9], [-14.2, 4.06, 47.9], [-15.04, 1.47, 47.92], [-13.22, 0.33, 47.15], [-15.79, 3.14, 47.26], [-0.86, 4.82, 46.61], [-1.72, 2.21, 46.65], [-14.91, 2.73, 45.54], [-13.92, -0.02, 45.1], [-1.03, 0.57, 44.06], [-1.87, 3.54, 44.02], [-15.65, 2.44, 43.4], [-13.04, 5.22, 43.4], [-13.76, 1.35, 42.78], [-14.59, 4.29, 42.72], [-1.8, 4.89, 41.66], [-0.8, 2.12, 41.31], [-14.09, 2.72, 40.25], [-14.93, 0.11, 40.19], [-13.04, 4.58, 39.57], [-15.65, 1.8, 39.57], [-0.72, 3.49, 38.95], [-1.55, 0.87, 38.89], [-14.84, 1.47, 37.83], [-13.84, 4.26, 37.48], [-1.05, 4.86, 36.42], [-1.89, 2.24, 36.36], [-15.64, 1.16, 35.79], [-13.05, 3.94, 35.74], [-13.78, 0.06, 35.14], [-14.64, 3.05, 35.1], [-1.85, 3.63, 33.99], [-0.99, 0.9, 33.81], [-14.22, 1.42, 32.8], [-15.26, 4.44, 32.68], [-13.45, 3.35, 31.98], [-0.18, 0.62, 32.08], [-0.64, 2.41, 31.53], [-1.83, 5.44, 31.38], [-15.11, 0.36, 30.28], [-6.24, 3.54, 48.9], [-3.77, 4.06, 47.9], [-4.6, 1.47, 47.92], [-2.79, 0.33, 47.15], [-5.36, 3.14, 47.26], [-6.08, 4.82, 46.61], [-6.94, 2.21, 46.65], [-4.48, 2.73, 45.54], [-3.48, -0.02, 45.1], [-6.25, 0.57, 44.06], [-7.09, 3.54, 44.02], [-5.22, 2.44, 43.4], [-2.61, 5.22, 43.4], [-3.33, 1.35, 42.78], [-4.16, 4.29, 42.72], [-7.02, 4.89, 41.66], [-6.02, 2.12, 41.31], [-3.66, 2.72, 40.25], [-4.5, 0.11, 40.19], [-2.61, 4.58, 39.57], [-5.21, 1.8, 39.57], [-5.93, 3.49, 38.95], [-6.77, 0.87, 38.89], [-4.41, 1.47, 37.83], [-3.41, 4.26, 37.48], [-6.26, 4.86, 36.42], [-7.1, 2.24, 36.36], [-5.22, 1.16, 35.75], [-2.62, 3.94, 35.74], [-3.36, 0.05, 35.13], [-4.21, 3.05, 35.11], [-7.09, 3.6, 33.97], [-6.11, 0.73, 33.72], [-3.73, 1.56, 32.6], [-4.49, 4.46, 32.43], [-2.64, 3.4, 31.86], [-5.29, 0.59, 31.97], [-6.14, 2.29, 31.59], [-6.89, 5.24, 31.31], [-4.4, 0.43, 30.22], [-11.46, 3.54, 48.9], [-8.99, 4.06, 47.9], [-9.82, 1.47, 47.92], [-8.0, 0.33, 47.15], [-10.57, 3.14, 47.26], [-11.29, 4.82, 46.61], [-12.15, 2.21, 46.65], [-9.69, 2.73, 45.54], [-8.7, -0.02, 45.1], [-11.46, 0.57, 44.06], [-12.31, 3.54, 44.02], [-10.43, 2.44, 43.4], [-7.82, 5.22, 43.4], [-8.54, 1.35, 42.78], [-9.38, 4.29, 42.72], [-12.23, 4.89, 41.66], [-11.24, 2.12, 41.31], [-8.87, 2.72, 40.25], [-9.71, 0.11, 40.19], [-7.82, 4.58, 39.57], [-10.43, 1.8, 39.57], [-11.15, 3.49, 38.95], [-11.99, 0.87, 38.89], [-9.63, 1.47, 37.83], [-8.63, 4.26, 37.48], [-11.48, 4.86, 36.42], [-12.32, 2.24, 36.36], [-10.42, 1.16, 35.79], [-7.83, 3.94, 35.73], [-8.57, 0.05, 35.11], [-9.41, 3.03, 35.06], [-12.3, 3.61, 33.98], [-11.13, 0.84, 33.74], [-9.07, 1.41, 32.07], [-9.99, 4.42, 32.28], [-8.05, 3.41, 31.87], [-10.81, 0.57, 31.85], [-11.59, 2.28, 31.43], [-12.54, 5.32, 31.6], [-10.67, 0.3, 29.93]], "largest_force_eV_per_A": 0.027}, "notes_on_the_results": {"warnings": ["Alone, the slab of CaPtF₆ carries a field, by which its bare levels were moved 0.12 eV.", "Alone, the slab of CaPtF₆ has rearranged, moving an atom of F by 1.5 Å. Its bare levels are that slab's, and the work is measured against it."]}, "run_times": ["structure search with the learned potential PET-MAD and D3 (216 atoms): 764 s on 16 vCPUs (AMD EPYC).", "r²SCAN+rVV10 potentials and edges of a bulk crystal in our DFT code, 2 runs (4 to 8 atoms): 7 to 10 s each on 16 vCPUs (Intel Xeon).", "HSE06 band edges of a bulk crystal in our DFT code, 2 runs (4 to 8 atoms): 6 to 7 s each on 16 vCPUs (AMD EPYC).", "r²SCAN+rVV10 relaxation of a slab in our DFT code, 5 runs (96 to 216 atoms): 64 to 3,719 s each on 16 vCPUs (AMD EPYC, Intel Xeon).", "r²SCAN+rVV10 single point of a slab in our DFT code, 5 runs (96 to 216 atoms): 91 to 441 s each on 16 vCPUs (AMD EPYC, Intel Xeon)."]}